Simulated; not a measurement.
{"property": "segregation of a dopant, solute or vacancy to a planar fault", "host": "HfN", "host_structure": "rock-salt", "fault": "coherent twin boundary through the cations on (1 1 1)", "guest": "Mn on a site of Hf", "series": ["Guests on sites of Hf at the coherent twin boundary through the cations on (1 1 1) in rock-salt HfN"], "definition": "A segregation energy is that of the cell with the guest at a site, less that with it at the reference, 7.9 Å from the fault's middle. A negative one means that the fault binds the guest. The crystal is mirrored across the boundary.", "method": "r²SCAN, with plane waves and PAW, in a fixed periodic cell of 252 sites, in which the faults lie 18 Å apart and the guest 9.6 Å from its images. The learned potential PET-MAD, which knows no charge, relaxed 12 starts, with the guest or its neighbours pushed off each site. r²SCAN relaxed every atom, from each ideal site and from a form off it, keeping each start's symmetry. The plane waves faded out smoothly about a cutoff of 510 eV, with Gaussian smearing of 0.2 eV, and energies are taken to zero width. It was relaxed on 3×3×1 k-points, and its energy is on 8×8×2. The DFT code's search for lower electronic states ran on each final structure, on the coarser mesh, and included magnetic ones. PBEsol and RPBE repeated the main sites as single points on r²SCAN's structures, at 480 and 480 eV. The structures were scaled by 0.995 for PBEsol and 1.011 for RPBE, which brings the pure host to that functional's own volume. There is no spin–orbit coupling, and no vibration or temperature. Neighbours are listed out to 2.76 Å, or to 1.22 times the nearest one's distance if that is more. The guest was also pushed 0.3 Å and relaxed again, at the twin's own site along the normal and both ways in the plane, and at the farthest site along the normal.", "known_errors": "These segregation energies haven't been checked against measurements. Wider or longer cells, or denser k-meshes, moved the energies of ten substitutional solutes in nonmagnetic elemental metals by 0.005 eV (5%) on average, and at most by 0.02. Larger cells weren't tried in compounds. A search with three times the starts and no symmetry changed one of 13 cases drawn at random, none of them an interstitial, by over 0.01 eV. That was Ni in TiN, by 0.06, which can leave its site in several directions. A metal's expansion is an estimate, corrected by the finer mesh's stress and a guessed stiffness, and can differ by 0.05 Å from its relaxed structure's.", "segregation_energy_on_the_site_nearest_the_fault's_middle_eV": {"r2SCAN": 0.623, "PBEsol": 0.361, "RPBE": 0.404}, "agreement": "The methods agree on the sign. They span 0.262, or 57% of their mean size.", "lowest_site_near_the_fault": {"height_ang": -2.65, "segregation_energy_eV": {"r2SCAN": 0.022, "PBEsol": 0.045, "RPBE": 0.047}}, "sites": [{"height_ang": 0.0, "segregation_energy_eV": {"r2SCAN": 0.623, "PBEsol": 0.361, "RPBE": 0.404}, "r2SCAN": {"without_the_guest": {"neighbours_ang": "6 N at 2.313", "bader_charge_e": 1.76}, "neighbours_ang": "6 N at 2.357", "move_off_the_site_ang": 0.0, "bader_charge_e": 1.03, "moment_muB": 3.92, "segregation_on_the_coarser_mesh_eV": 0.552}}, {"height_ang": -2.65, "segregation_energy_eV": {"r2SCAN": 0.022, "PBEsol": 0.045, "RPBE": 0.047}, "r2SCAN": {"without_the_guest": {"neighbours_ang": "3 N at 2.235, 3 N at 2.255", "bader_charge_e": 2.11}, "neighbours_ang": "3 N at 2.230, 3 N at 2.324", "move_off_the_site_ang": 0.04, "bader_charge_e": 1.28, "moment_muB": 4.13, "segregation_on_the_coarser_mesh_eV": 0.063}}, {"height_ang": -5.28, "segregation_energy_eV": {"r2SCAN": -0.024}, "r2SCAN": {"without_the_guest": {"neighbours_ang": "3 N at 2.259, 3 N at 2.279", "bader_charge_e": 2.0}, "neighbours_ang": "3 N at 2.284, 3 N at 2.294", "move_off_the_site_ang": 0.02, "bader_charge_e": 1.24, "moment_muB": 4.08, "segregation_on_the_coarser_mesh_eV": -0.036}}, {"height_ang": -7.87, "role": "the reference", "stands_at_eV": 0.0, "r2SCAN": {"without_the_guest": {"neighbours_ang": "3 N at 2.257, 3 N at 2.265", "bader_charge_e": 2.03}, "neighbours_ang": "3 N at 2.281, 3 N at 2.291", "move_off_the_site_ang": 0.02, "bader_charge_e": 1.24, "moment_muB": 4.07}}], "change_in_the_fault's_energy_for_each_percent_of_those_sites_mJ_per_m2": {"about": "It's an estimate for dilute guests spread at random, with no segregation. One part sums the energies on the 3 atomic planes of Hf nearest the fault, and is uncertain by about 1.3, from the reference alone. The other is from the fault's own stress, as each per cent changes the lattice by −0.017%, taken as alike along all axes.", "r2SCAN": 11.0, "its_parts": {"from_the_sites": 12.0, "from_the_lattice": -1.1}}, "relaxation_volume_at_the_reference_from_the_cell's_pressure_r2SCAN_ang3": -1.2, "clean_fault_r2SCAN": {"energy_mJ_per_m2": -98.4, "expansion_along_the_normal_ang": 0.09, "volume_for_each_site_ang3": 11.64}, "perfect_crystal_r2SCAN": {"space_group": "Fm-3m (225)", "unstrained_cell_to_which_the_indices_refer": {"a_ang": 4.526, "b_ang": 4.526, "c_ang": 4.526, "alpha": 90.0, "beta": 90.0, "gamma": 90.0}, "bulk_modulus_at_fixed_shape_and_sites_GPa": 282}, "structures_r2SCAN": {"about": "The atoms are those nearest the guest, in Å from it, with z along the fault's normal.", "cell_ang": [[9.6, 0.0, 0.0], [-4.8, 8.314, 0.0], [0.0, 0.0, 36.737]], "at_a_height_of_0.0_ang": ["Mn 0.000 0.000 0.000", "N -1.637 -0.945 -1.408", "N -1.637 -0.945 1.408", "N 0.000 1.891 -1.408", "N 0.000 1.891 1.408", "N 1.637 -0.945 -1.408", "N 1.637 -0.945 1.408", "Hf 1.584 0.914 -2.614", "Hf 1.584 0.914 2.614", "Hf -1.584 0.914 -2.614", "Hf -1.584 0.914 2.614", "Hf 0.000 -1.829 -2.615", "Hf 0.000 -1.829 2.615", "Hf 1.579 2.775 0.000", "Hf -1.614 -2.755 0.000", "Hf 3.193 -0.020 0.000", "Hf 1.614 -2.755 0.000", "Hf -3.193 -0.020 0.000", "Hf -1.579 2.775 0.000", "N 0.000 0.000 -3.936", "N 0.000 0.000 3.936", "N 3.191 1.843 -1.382", "N 3.191 1.843 1.382", "N 0.000 -3.685 -1.382", "N 0.000 -3.685 1.382", "N -3.191 1.843 -1.382", "N -3.191 1.843 1.382"], "at_the_reference": ["Mn 0.000 0.000 0.000", "N -1.619 -0.935 -1.307", "N 0.000 1.870 -1.307", "N 1.619 -0.935 -1.307", "N 1.614 0.932 1.332", "N 0.000 -1.864 1.332", "N -1.614 0.932 1.332", "Hf 1.591 0.918 -2.578", "Hf 0.000 -1.837 -2.578", "Hf -1.591 0.918 -2.578", "Hf -1.585 -0.915 2.589", "Hf 0.000 1.831 2.589", "Hf 1.585 -0.915 2.589", "Hf 1.586 2.748 0.023", "Hf -1.587 -2.748 0.023", "Hf 3.173 -0.001 0.023", "Hf 1.587 -2.748 0.023", "Hf -3.173 -0.001 0.023", "Hf -1.586 2.748 0.023", "N 0.000 0.000 -3.889", "N 3.204 1.850 -1.288", "N 0.000 -3.699 -1.288", "N -3.204 1.850 -1.288", "N 3.205 -1.850 1.313", "N 0.000 3.700 1.313", "N -3.205 -1.850 1.313", "N 0.000 0.000 3.944"]}, "run_times": ["r²SCAN relaxation of the perfect crystal, in the DFT code (2 atoms): 21 s on 8 vCPUs (AMD EPYC).", "a search of a boundary's structures on the learned potential PET-MAD (28 atoms): 53 s on 16 vCPUs (AMD EPYC).", "r²SCAN relaxation of a fault, with single points of it and of the perfect crystal, in the DFT code (28 atoms): 845 s on 16 vCPUs (AMD EPYC).", "a search of a guest's sites and forms on the learned potential PET-MAD (252 atoms): 218 s on 16 vCPUs (AMD EPYC).", "r²SCAN runs of the wide cell without a guest, in the DFT code, 2 runs (252 atoms): 283 to 1,404 s each on 16 vCPUs (AMD EPYC, AMD EPYC 9755).", "r²SCAN relaxation and single point of a guest at one site, in the DFT code, 12 runs (252 atoms): 90 to 402 s each on one H100.", "PBEsol search for the perfect crystal's volume, in the DFT code (2 atoms): 9 s on 8 vCPUs (AMD EPYC).", "PBEsol single points on r²SCAN's structures, in the DFT code, 3 runs (252 atoms): 88 to 222 s each on one H100.", "RPBE search for the perfect crystal's volume, in the DFT code (2 atoms): 13 s on 8 vCPUs (AMD EPYC).", "RPBE single points on r²SCAN's structures, in the DFT code, 3 runs (252 atoms): 108 to 195 s each on one H100."]}